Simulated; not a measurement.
{"property": "how strain changes a hop's barrier", "host": "anatase TiO2", "formula": "TiO2", "defect": "an interstitial W", "symbol": "W_i", "charges": [4], "method": "Plane-wave PAW DFT, as the runs below name it.", "no_result": "The saddle search stopped at step 10 on a point that it couldn't confirm as either a saddle or a minimum.", "run_times": ["r²SCAN relaxation and search for lower states of the perfect supercell, in the DFT code (162 atoms): 199 s on 8 vCPUs (AMD EPYC).", "r²SCAN relaxation and search for lower states, in the DFT code (163 atoms): 974 s on 8 vCPUs (AMD EPYC 9755).", "r²SCAN relaxations and searches for lower states under strain of the perfect supercell, in the DFT code, 4 runs (162 atoms): 384 to 749 s each on 8 vCPUs (AMD EPYC).", "r²SCAN relaxations and searches for lower states under strain, in the DFT code (163 atoms): 6,959 s on 8 vCPUs (AMD EPYC 9755).", "r²SCAN saddle search and search for lower states, in the DFT code, 2 runs: 1,522 to 1,754 s each on 8 vCPUs (AMD EPYC 9755)."]}